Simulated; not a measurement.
{"material": "amorphous As₃₂Ga₁₅Se₅₃", "family": "chalcogenide glasses", "design": {"Ge": 0, "As": 32, "Sb": 0, "Si": 0, "Ga": 15, "chalcogens": {"Se": 100}}, "nominal_atomic_percent": {"As": 32, "Ga": 15, "Se": 53.0}, "method": "One small cell of this glass, which a learned potential quenched from the melt. r²SCAN-D3 in the DFT code relaxed the atoms without spin, in a cell whose volume the potential had set, and HSE06 was run on the result. A gap lies between a cell's highest filled and lowest empty levels at Γ. The gap without tail states leaves about four orbitals per hundred atoms out of each band. The formation energy is from the elements' crystals, with no correction. The quench is many orders of magnitude faster than any real melt's, and the glass has no hydrogen or pores, so a deposited film may be denser or lighter. This composition may crystallise or unmix when it is really melted. In tests r²SCAN-D3 lowered the potential's resting cells by 20 to 75 meV/atom, so the potential's structures are approximate.", "check_against_measurements": "None of these values has been checked against measurements.", "atoms_in_the_cell": {"As": 26, "Ga": 12, "Se": 43}, "shows_crystalline_order": false, "formation_energy_ev_per_atom": -0.207, "r2scan_gap_ev": 1.06, "r2scan_gap_without_tail_states_ev": 1.624, "hse06_gap_ev": 1.502, "hse06_gap_without_tail_states_ev": 2.139, "relaxation": {"converged": true, "steps": 12, "energy_change_ev": -1.605, "largest_force_left_ev_per_angstrom": 0.055}, "structure_from_the_learned_potential": {"cubic_cell_side_angstrom": 13.184, "positions_angstrom": {"As": [[2.441, 7.688, 4.747], [10.788, 9.892, 3.254], [11.623, 11.707, 1.683], [3.024, 9.24, 2.828], [0.522, 11.925, 8.778], [11.991, 0.282, 7.657], [9.617, 6.823, 8.328], [12.291, 1.233, 4.169], [3.533, 3.53, 10.508], [2.638, 5.754, 3.193], [8.442, 5.693, 1.54], [5.129, 5.726, 3.196], [0.143, 1.827, 0.428], [1.202, 11.524, 13.044], [5.797, 1.151, 7.777], [12.613, 5.294, 0.23], [5.748, 2.546, 9.774], [8.614, 4.982, 5.739], [13.113, 8.183, 11.877], [10.026, 8.105, 6.201], [2.523, 12.316, 1.826], [6.408, 5.714, 0.09], [7.381, 4.1, 8.729], [2.37, 8.093, 11.387], [6.608, 1.385, 11.848], [10.584, 3.507, 6.244]], "Ga": [[9.559, 2.061, 9.859], [8.187, 12.421, 2.785], [8.453, 9.484, 9.948], [0.015, 5.152, 5.232], [7.102, 2.647, 2.317], [8.696, 11.071, 6.195], [5.993, 8.452, 7.336], [3.417, 6.125, 8.514], [5.326, 12.346, 4.038], [6.177, 12.215, 9.008], [3.136, 12.002, 6.904], [9.146, 9.274, 0.151]], "Se": [[9.71, 6.895, 13.092], [12.778, 5.92, 11.094], [9.911, 6.483, 4.389], [2.506, 3.88, 8.384], [8.528, 11.53, 8.6], [0.273, 7.464, 0.965], [5.362, 12.623, 11.265], [8.188, 1.914, 7.763], [12.089, 5.0, 7.357], [2.96, 10.436, 11.77], [1.409, 3.889, 0.357], [2.198, 4.171, 4.916], [10.882, 11.295, 5.2], [7.465, 3.135, 4.643], [1.413, 10.915, 3.421], [8.448, 9.972, 2.482], [7.725, 8.898, 5.65], [8.977, 3.425, 1.01], [11.632, 3.607, 3.919], [7.321, 9.822, 11.968], [10.968, 10.764, 12.762], [1.501, 0.536, 12.089], [0.065, 7.513, 4.623], [4.569, 5.676, 10.641], [5.056, 9.97, 3.892], [1.163, 1.185, 2.574], [1.093, 10.76, 6.768], [4.818, 6.544, 6.594], [6.167, 0.27, 1.907], [3.671, 0.364, 5.17], [5.166, 3.972, 1.401], [11.923, 1.738, 9.541], [10.633, 8.586, 9.606], [7.515, 12.869, 5.128], [8.945, 4.294, 10.495], [1.981, 8.002, 9.027], [5.415, 7.409, 1.46], [10.091, 0.367, 1.944], [0.367, 1.461, 6.207], [2.396, 0.194, 8.772], [7.289, 7.458, 9.166], [4.79, 10.472, 7.992], [8.782, 0.493, 11.46]]}}, "structure_relaxed_by_dft": {"cubic_cell_side_angstrom": 13.184, "positions_angstrom": {"As": [[2.274, 7.706, 4.904], [10.815, 10.023, 3.338], [11.65, 11.775, 1.764], [2.928, 9.213, 2.97], [0.283, 11.77, 8.759], [11.906, 0.291, 7.688], [9.588, 6.936, 8.444], [12.576, 1.087, 4.205], [3.624, 3.636, 10.402], [2.63, 5.87, 3.308], [8.325, 5.645, 1.701], [5.108, 5.884, 3.094], [0.465, 1.804, 0.387], [1.29, 11.764, 12.752], [6.059, 1.275, 7.542], [12.464, 5.134, 13.175], [5.741, 2.477, 9.653], [8.634, 4.639, 5.616], [0.001, 8.064, 11.78], [9.962, 7.983, 6.153], [2.328, 12.172, 1.842], [6.447, 5.622, 0.156], [7.149, 4.344, 8.906], [2.453, 8.018, 11.503], [6.49, 1.374, 11.763], [10.502, 2.996, 5.509]], "Ga": [[9.563, 2.155, 9.974], [8.176, 12.47, 2.69], [8.643, 9.746, 10.061], [0.055, 4.95, 5.14], [6.902, 2.666, 2.426], [8.703, 11.204, 6.283], [6.062, 8.58, 7.323], [3.604, 6.249, 8.456], [5.257, 12.349, 4.148], [6.222, 12.339, 8.84], [2.971, 11.856, 7.014], [9.185, 9.303, 0.265]], "Se": [[9.307, 6.879, 13.05], [12.975, 5.816, 10.915], [9.625, 6.43, 4.356], [2.653, 4.024, 8.276], [8.606, 11.756, 8.636], [13.107, 7.254, 0.892], [5.263, 12.67, 11.036], [8.341, 2.202, 7.774], [11.76, 4.418, 6.978], [3.135, 10.251, 12.302], [1.384, 3.973, 0.444], [2.319, 4.175, 5.002], [10.897, 11.395, 5.32], [6.755, 3.467, 4.688], [1.179, 10.778, 3.4], [8.492, 10.01, 2.562], [7.811, 9.049, 5.694], [8.787, 3.33, 1.114], [11.929, 3.455, 3.529], [7.517, 10.214, 12.065], [11.286, 10.446, 13.023], [2.229, 0.807, 12.297], [13.079, 7.275, 4.554], [5.006, 5.622, 10.407], [5.05, 9.982, 3.944], [1.484, 1.175, 2.612], [0.978, 10.593, 6.776], [4.995, 6.654, 6.537], [6.064, 0.337, 1.998], [3.641, 0.296, 5.384], [5.0, 3.986, 1.49], [11.908, 1.673, 9.639], [10.769, 8.769, 9.498], [7.523, 12.876, 5.04], [8.815, 4.377, 10.609], [2.148, 8.063, 9.116], [5.138, 7.396, 1.146], [10.067, 0.371, 1.832], [0.467, 1.326, 6.294], [2.271, 13.079, 8.972], [7.413, 7.77, 9.225], [4.794, 10.477, 8.168], [8.702, 0.562, 11.482]]}}, "run_times": ["a learned potential's quench at 0.5 K/ps in LAMMPS, 4 melts to a run, 4 runs (400 atoms): 7,594 to 7,776 s each on 4 vCPUs (AMD EPYC).", "a learned potential's quench of 6 small cells in LAMMPS (81 atoms): 221 s on 4 vCPUs (AMD EPYC).", "r²SCAN-D3 relaxation, 6 runs (81 atoms): 70 to 388 s each on 16 vCPUs (AMD EPYC, Intel Xeon).", "r²SCAN-D3 single point, 6 runs (81 atoms): 8 to 23 s each on 16 vCPUs (AMD EPYC, Intel Xeon).", "HSE06 single point, 6 runs (81 atoms): 28 to 56 s each on 16 vCPUs (AMD EPYC, Intel Xeon)."]}